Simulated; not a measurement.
{"series": "The 180° wall on (010), with the tetragonal pattern kept and the polar layers in register, moving so that each oxygen stays within its own tetrahedron of cations, in HfO₂ alloyed with La and Ta in the ratio 1:1, in arrangement 1", "what_changes": "the share of its Hf that is replaced", "about": "These values are gathered from the members' own records, and the series may have further members that aren't given here. A pair of members is compared in the methods that have both. The methods disagree on it if two put it in opposite orders, each by more than any stated margin, and it's otherwise too close to tell if one is within that margin. Signs are counted likewise. A percentage is null where the mean size is within the margin. Agreement between methods doesn't show that they're right.", "quantities": [{"quantity": "the wall's energy, in mJ/m²", "methods_and_checks": ["Plane-wave PAW DFT at 0 K in the DFT code. The structures are r²SCAN+rVV10's, and the other methods are single points on those, scaled to their own lattices. No directly measured wall energy was found to check these against."], "members": [{"member": "5.6%", "note": "One of those two cells sheared by 0.6 Å, so a layer of it may have turned towards the monoclinic phase.", "r²SCAN+rVV10": 433.0, "r²SCAN": 384.0, "PBEsol": 399.0, "LDA": 469.0, "HSE06": 366.0}, {"member": "8.3%", "note": "One of those two cells sheared by 0.6 Å, so a layer of it may have turned towards the monoclinic phase.", "r²SCAN+rVV10": 370.0, "r²SCAN": 320.0, "PBEsol": 342.0, "LDA": 414.0, "HSE06": 300.0}, {"member": "11.1%", "note": "One of those two cells sheared by 0.6 Å, so a layer of it may have turned towards the monoclinic phase.", "r²SCAN+rVV10": 331.0, "r²SCAN": 288.0, "PBEsol": 307.0, "LDA": 368.0, "HSE06": 270.0}, {"member": "16.7%", "r²SCAN+rVV10": 302.0, "r²SCAN": 264.0, "PBEsol": 281.0, "LDA": 335.0, "HSE06": 250.0}], "agreement": {"margin": 10.0, "all methods": {"on_each_member's_sign": {"agree": 4, "disagree": 0}, "on_each_pair's_order": {"agree": 6, "disagree": 0}}, "r²SCAN against r²SCAN+rVV10": {"on_each_member's_sign": {"agree": 4, "disagree": 0}, "on_each_pair's_order": {"agree": 6, "disagree": 0}, "mean_difference": -45.0, "mean_absolute_difference_as_percent_of_the_mean_size": 12.5, "mean_absolute_difference_in_changes_between_members_as_percent_of_their_mean_size": 9.7}, "PBEsol against r²SCAN+rVV10": {"on_each_member's_sign": {"agree": 4, "disagree": 0}, "on_each_pair's_order": {"agree": 6, "disagree": 0}, "mean_difference": -26.8, "mean_absolute_difference_as_percent_of_the_mean_size": 7.5, "mean_absolute_difference_in_changes_between_members_as_percent_of_their_mean_size": 10.0}, "LDA against r²SCAN+rVV10": {"on_each_member's_sign": {"agree": 4, "disagree": 0}, "on_each_pair's_order": {"agree": 6, "disagree": 0}, "mean_difference": 37.5, "mean_absolute_difference_as_percent_of_the_mean_size": 10.4, "mean_absolute_difference_in_changes_between_members_as_percent_of_their_mean_size": 7.9}, "HSE06 against r²SCAN+rVV10": {"on_each_member's_sign": {"agree": 4, "disagree": 0}, "on_each_pair's_order": {"agree": 6, "disagree": 0}, "mean_difference": -62.5, "mean_absolute_difference_as_percent_of_the_mean_size": 17.4, "mean_absolute_difference_in_changes_between_members_as_percent_of_their_mean_size": 13.9}}}, {"quantity": "the mean barrier to one step of the wall, in mJ/m²", "methods_and_checks": ["Plane-wave PAW DFT at 0 K in the DFT code. The structures are r²SCAN+rVV10's, and the other methods are single points on those, scaled to their own lattices. These barriers are for a periodic cell, and none has been checked against a measurement. In AlN eight defects' effects on one changed by 100% of their mean size, on average, in a cell of twice the area."], "members": [{"member": "5.6%", "note": "One of those two cells sheared by 0.6 Å, so a layer of it may have turned towards the monoclinic phase. The three steps happen to pass no Ta.", "r²SCAN+rVV10": 78.0, "r²SCAN": 76.0, "PBEsol": 68.0, "HSE06": 69.0}, {"member": "8.3%", "note": "One of those two cells sheared by 0.6 Å, so a layer of it may have turned towards the monoclinic phase.", "r²SCAN+rVV10": 103.0, "r²SCAN": 99.0, "PBEsol": 91.0, "HSE06": 92.0}, {"member": "11.1%", "note": "One of those two cells sheared by 0.6 Å, so a layer of it may have turned towards the monoclinic phase.", "r²SCAN+rVV10": 90.0}, {"member": "16.7%", "r²SCAN+rVV10": 86.0, "r²SCAN": 80.0, "PBEsol": 70.0, "HSE06": 71.0}], "agreement": {"margin": 10.0, "all methods": {"on_each_member's_sign": {"agree": 3, "disagree": 0}, "on_each_pair's_order": {"agree": 2, "disagree": 0, "too_close_to_tell": 1}}, "r²SCAN against r²SCAN+rVV10": {"on_each_member's_sign": {"agree": 3, "disagree": 0}, "on_each_pair's_order": {"agree": 2, "disagree": 0, "too_close_to_tell": 1}, "mean_difference": -4.0, "mean_absolute_difference_as_percent_of_the_mean_size": 4.5, "mean_absolute_difference_in_changes_between_members_as_percent_of_their_mean_size": 16.0}, "PBEsol against r²SCAN+rVV10": {"on_each_member's_sign": {"agree": 3, "disagree": 0}, "on_each_pair's_order": {"agree": 2, "disagree": 0, "too_close_to_tell": 1}, "mean_difference": -12.7, "mean_absolute_difference_as_percent_of_the_mean_size": 14.2, "mean_absolute_difference_in_changes_between_members_as_percent_of_their_mean_size": 24.0}, "HSE06 against r²SCAN+rVV10": {"on_each_member's_sign": {"agree": 3, "disagree": 0}, "on_each_pair's_order": {"agree": 2, "disagree": 0, "too_close_to_tell": 1}, "mean_difference": -11.7, "mean_absolute_difference_as_percent_of_the_mean_size": 13.1, "mean_absolute_difference_in_changes_between_members_as_percent_of_their_mean_size": 24.0}}}]}